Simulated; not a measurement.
{"property": "cleavage with guests", "host": "Ir", "host_structure": "fcc", "plane": "(1 1 1)", "guest": "Mg on Ir sites", "coverage": "3.91 per nm², which is 1 in 4 of the plane's own cells", "series": ["The cleavage of fcc Ir on (1 1 1), with guests on Ir sites, 1 in 4 cells", "The cleavage of fcc Ir on (1 1 1), with Mg on Ir sites"], "definition": "The guests lie in an ordered sheet at the cut. The work of separation is the energy to part the crystal at a cut, per unit area, and so is the sum of the two new faces' energies. The rigid one moves the two sides apart with no atom relaxed, and the traction is its slope with the opening. The relaxed work's change for each guest is the guest's energy on the new face less that in the crystal, which is the segregation energy in Rice and Wang's theory of embrittlement. A negative one weakens the crystal. The number of guests is fixed, as in a fast fracture, and every cell is neutral. The relaxed work takes them from their lowest form in the crystal to their lowest on a face, and the rigid one parts the crystal as it has relaxed around them. The rigid values are those of one cut. The cut one layer further along, or one that leaves the guests on the other half, can be weaker. Other defects of the same atoms in the crystal, such as an interstitial guest beside a vacancy, weren't searched, and may be lower. The z axis is the plane's normal, so a slab's upper face is (1 1 1).", "method": "r²SCAN in VASP 6.6.1 (a patched build), on 28 sites that are 15.5 Å thick, in a cell of 5.44 × 5.44 Å at 60°, with about 12.5 Å of vacuum once they're apart. The learned potential PET-MAD ranked the plane's cuts, of which r²SCAN's lowest was taken, and searched the clean faces for a reconstruction in this cell. It then relaxed the guest from the faces' outermost Ir sites, and from each sort of Ir site in the crystal, in 22 relaxations. r²SCAN relaxed the lowest forms, and every value and structure here is DFT's. In the crystal the plane's lattice and the cell's lean were held, and its height relaxed on the coarser mesh, so the traction at no opening isn't quite zero. The guest was given no moment of its own in its relaxations. In the guest's relaxations, the host's own atoms were given moments only on a face whose clean form has some. Proposed forms in which a layer peels off, or a whole dense plane of a clean face slides onto other sites, were left out, since in a metastable crystal they begin another phase. The slab's middle, with 4 of its atoms, was held as in the crystal. The rest was relaxed on 25 k-points, and the energy is on 75 k-points, with Methfessel–Paxton smearing of 0.16 eV and, where its faces differ, a dipole correction. A relaxation had that only if the slab has a gap and its two vacuum levels differ by over 1 eV. The closed cell has the same points in the plane, and its cut was opened by lengthening its third vector, with fewer points along that as it opens, which can move the curve's tail by up to 3% of the work. All values are from plane waves to 600 eV and the PAW datasets Ir_sv_GW and Mg. Stresses were corrected for the basis's Pulay stress. Moments, parallel on each face, were tried on any d elements among the atoms that lose bonds. A magnetic state is given if it's over 4 meV lower, so where moments are just setting in, a traction can be too high by a few per cent of the peak. PBEsol, RPBE and r²SCAN+rVV10 repeated the key energies, and the traction at r²SCAN's peak, as single points on its structures, strained to their own lattices, but for r²SCAN+rVV10, which is on r²SCAN's. The other functionals had the starting moments of r²SCAN's magnetic states, and tried no others. Bader's charges are from critic2. Neighbours are listed out to 3.32 Å, or to 1.22 times the nearest one's distance if that is more, and gaps are those on the k-mesh. There is no spin–orbit coupling, zero-point motion or temperature.", "known_errors": "On the cases calculated so far, the main method missed its check against published measurements, most of them taken from abstracts or at second hand: against solutes' measured enthalpies of segregation to elements' surfaces, the sign was right in 63 of 69. The size was off by 85% (0.33 eV) at the median of 30, and typically 1.7 times the measured one, and the order was right in 87% of the pairs whose measurements differ by over 30%. In a few tests, a finer k-mesh, a thicker slab or single points in a second code, our DFT code, moved a guest's change in the relaxed work by about 0.01 eV, or under 1% of its cell's work. A harder search of 9 random cases moved none by over 0.01 eV. Those forms are included, but a face, or a guest on a site, may have a lower one too. The changes in the rigid work and the traction depend far more on the guest's form, and on how it lies to the cut: with N in AlN, two equally low forms give the first as 0.0 and −1.0 eV. ", "change_in_the_relaxed_work_eV_per_guest": {"r2SCAN": -0.27, "PBEsol": -0.42, "RPBE": -0.25, "r2SCAN+rVV10": -0.4}, "agreement_on_that_change": "The methods agree on the sign. They span 0.17 eV, or 51% of their mean size.", "change_in_the_relaxed_work_percent": {"r2SCAN": -3.4, "PBEsol": -4.9, "RPBE": -3.7, "r2SCAN+rVV10": -4.3}, "change_in_the_rigid_work_eV_per_guest": {"r2SCAN": 0.0, "PBEsol": -0.11, "RPBE": 0.0, "r2SCAN+rVV10": -0.13}, "change_in_the_peak_traction_percent": {"r2SCAN": -4.8, "PBEsol": -6.5, "RPBE": -6.0, "r2SCAN+rVV10": -5.1}, "agreement_on_the_traction's_change": "The methods agree on the sign. They span 1.7 percentage points, or 30% of their mean size.", "relaxed_work_of_separation_J_per_m2": {"with_guests": {"r2SCAN": 4.87, "PBEsol": 5.06, "RPBE": 4.0, "r2SCAN+rVV10": 5.64}, "clean": {"r2SCAN": 5.04, "PBEsol": 5.33, "RPBE": 4.15, "r2SCAN+rVV10": 5.9}}, "peak_traction_GPa": {"with_guests": {"r2SCAN": 40.4, "PBEsol": 41.8, "RPBE": 35.1, "r2SCAN+rVV10": 42.8}, "clean": {"r2SCAN": 42.5, "PBEsol": 44.7, "RPBE": 37.3, "r2SCAN+rVV10": 45.1}}, "cut": {"bonds_broken_in_the_cell": "12 Ir–Ir of 2.72 Å", "outermost_atoms": "4 Ir on both faces", "gap_between_its_atomic_planes_ang": 2.22}, "perfect_crystal_r2SCAN": {"space_group": "Fm-3m (225)", "conventional_cell_to_which_the_indices_refer": {"a_ang": 3.843}, "atoms": [{"element": "Ir", "neighbours_ang": "12 Ir at 2.718", "bader_charge_e": 0.0}]}, "guest_in_the_crystal_r2SCAN": {"distance_from_the_cut's_middle_ang": 1.12, "neighbours_ang": "6 Ir at 2.718, 6 Ir at 2.742", "bader_charge_e": 1.59, "expansion_along_the_normal_on_the_coarser_mesh_ang": 0.04, "that_on_the_finer_mesh_estimated_from_its_remaining_stress_ang": 0.02, "starts_on_the_coarser_mesh": [{"start": "one of the search's", "ended": "as the one given"}], "structure": {"cell_ang": [[5.435, 0.0, 0.0], [2.718, 4.707, 0.0], [-2.718, -1.569, 15.573]], "atoms_ang": ["Ir 1.359 0.785 1.077", "Ir 2.719 1.570 3.333", "Ir 4.077 2.354 5.557", "Ir 5.435 3.138 7.788", "Ir 6.794 3.923 9.976", "Ir 8.140 4.700 12.223", "Ir 2.705 3.146 1.125", "Ir 4.077 3.922 3.333", "Ir 5.435 4.708 5.561", "Ir 6.794 5.493 7.788", "Ir 8.154 6.276 10.016", "Ir 9.512 7.076 12.223", "Ir 10.871 7.845 14.461", "Ir 4.077 0.770 1.125", "Ir 5.435 1.570 3.333", "Ir 6.794 2.353 5.561", "Ir 8.154 3.138 7.788", "Ir 9.512 3.924 10.016", "Ir 10.884 4.700 12.223", "Ir 12.230 5.492 14.461", "Ir 5.448 3.146 1.125", "Ir 6.794 3.923 3.373", "Ir 8.154 4.708 5.561", "Ir 9.512 5.492 7.791", "Ir 10.870 6.276 10.016", "Ir 12.230 7.061 12.272", "Ir 13.589 7.845 14.461", "Mg 9.512 5.492 14.461"]}}, "guest_on_a_face_r2SCAN": {"face": "upper", "height_over_the_host's_outermost_atom_ang": 0.47, "neighbours_ang": "6 Ir at 2.759, 3 Ir at 3.049", "bader_charge_e": 1.56, "work_function_eV": {"upper_face": 4.87, "lower_face": 5.52}, "starts_on_the_coarser_mesh": [{"start": "one of the search's", "ended": "as the one given"}], "structure": {"cell_ang": [[5.435, 0.0, 0.0], [2.718, 4.707, 0.0], [0.0, 0.0, 25.8]], "atoms_ang": ["Ir 1.359 0.784 6.299", "Ir 2.719 1.569 8.460", "Ir 4.077 2.353 10.676", "Ir 5.436 3.138 12.907", "Ir 6.795 3.922 15.106", "Ir 8.164 4.713 17.346", "Ir 2.718 3.138 6.301", "Ir 4.077 3.922 8.460", "Ir 5.434 4.708 10.673", "Ir 6.795 5.492 12.907", "Ir 8.154 6.276 15.132", "Ir 9.512 7.048 17.346", "Ir 10.880 7.840 19.493", "Ir 4.077 0.784 6.301", "Ir 5.435 1.569 8.460", "Ir 6.795 2.352 10.673", "Ir 8.154 3.138 12.907", "Ir 9.512 3.923 15.132", "Ir 10.861 4.713 17.346", "Ir 12.230 5.501 19.493", "Ir 5.436 3.138 6.301", "Ir 6.795 3.922 8.468", "Ir 8.155 4.708 10.673", "Ir 9.512 5.492 12.907", "Ir 10.871 6.276 15.132", "Ir 12.230 7.061 17.377", "Ir 13.581 7.840 19.493", "Mg 9.512 5.492 19.968"]}}, "clean_slab_r2SCAN": {"work_function_eV": 5.52, "largest_move_from_the_crystal's_sites_ang": 0.06}, "rigid_opening_with_guests_r2SCAN": {"columns": ["opening_ang", "energy_J_per_m2", "traction_GPa"], "rows": ["0 | 0.0 | 0.31", "0.25 | 0.518 | 34.4", "0.45 | 1.289 | 40.4", "0.65 | 2.08 | 37.9", "0.9 | 2.938 | 30.5", "1.4 | 4.074 | 15.9", "2.2 | 4.812 | 4.7", "apart | 5.114 | –"]}, "rigid_opening_clean_r2SCAN": {"columns": ["opening_ang", "energy_J_per_m2", "traction_GPa"], "rows": ["0 | 0.0 | 0.13", "0.25 | 0.559 | 36.9", "0.45 | 1.374 | 42.5", "0.65 | 2.193 | 38.8", "0.9 | 3.059 | 30.3", "1.4 | 4.162 | 15.0", "2.2 | 4.844 | 4.21", "apart | 5.117 | –"]}, "run_times": ["r²SCAN relaxation of the crystal, in VASP (1 atoms): 229 s on 16 vCPUs (AMD EPYC).", "a search of cuts and their faces on the learned potential PET-MAD (7 atoms): 72 s on 16 vCPUs (Intel Xeon).", "r²SCAN relaxation of a slab, in VASP (7 atoms): 129 s on 16 vCPUs (AMD EPYC).", "r²SCAN trial of moments, in VASP (7 atoms): 237 s on 16 vCPUs (Intel Xeon).", "r²SCAN relaxation of a slab, from a shake, in VASP (7 atoms): 463 s on 16 vCPUs (Intel Xeon).", "a search of faces in a wider cell on the learned potential PET-MAD (28 atoms): 228 s on 16 vCPUs (AMD EPYC).", "r²SCAN relaxation of a slab, in VASP, 2 runs (28 atoms): 318 to 1,577 s each on 32 vCPUs (AMD EPYC).", "r²SCAN trial of moments, in VASP (28 atoms): 802 s on 32 vCPUs (AMD EPYC).", "r²SCAN relaxation of a slab, from a shake, in VASP (28 atoms): 2,228 s on 32 vCPUs (AMD EPYC).", "a search of a guest's sites on the learned potential PET-MAD (28 atoms): 67 s on 16 vCPUs (Intel Xeon).", "r²SCAN single point of the closed cell, in VASP, 3 runs (28 atoms): 291 to 886 s each on 32 vCPUs (AMD EPYC).", "r²SCAN single point of a slab, in VASP, 4 runs (28 atoms): 867 to 2,544 s each on 32 vCPUs (AMD EPYC, Intel Xeon).", "r²SCAN single point of a partly opened cut, in VASP, 12 runs (28 atoms): 610 to 1,535 s each on 32 vCPUs (AMD EPYC, Intel Xeon).", "PBEsol relaxation of the crystal, in VASP (1 atoms): 30 s on 16 vCPUs (AMD EPYC).", "PBEsol single point of the closed cell, in VASP, 2 runs (28 atoms): 295 to 358 s each on 32 vCPUs (AMD EPYC).", "PBEsol single point of a slab, in VASP, 4 runs (28 atoms): 320 to 1,108 s each on 32 vCPUs (AMD EPYC, Intel Xeon).", "PBEsol single point of a partly opened cut, in VASP, 2 runs (28 atoms): 283 to 354 s each on 32 vCPUs (AMD EPYC, Intel Xeon).", "RPBE relaxation of the crystal, in VASP (1 atoms): 33 s on 16 vCPUs (AMD EPYC).", "RPBE single point of the closed cell, in VASP, 2 runs (28 atoms): 279 to 340 s each on 32 vCPUs (AMD EPYC).", "RPBE single point of a slab, in VASP, 4 runs (28 atoms): 313 to 1,297 s each on 32 vCPUs (AMD EPYC, Intel Xeon).", "RPBE single point of a partly opened cut, in VASP, 2 runs (28 atoms): 412 to 495 s each on 32 vCPUs (AMD EPYC).", "r²SCAN+rVV10 single point of the closed cell, in VASP, 2 runs (28 atoms): 389 to 684 s each on 32 vCPUs (AMD EPYC, Intel Xeon).", "r²SCAN+rVV10 single point of a slab, in VASP, 4 runs (28 atoms): 949 to 1,593 s each on 32 vCPUs (AMD EPYC, Intel Xeon).", "r²SCAN+rVV10 single point of a partly opened cut, in VASP, 2 runs (28 atoms): 837 to 936 s each on 32 vCPUs (AMD EPYC, Intel Xeon).", "r²SCAN relaxation of the crystal with its guest, in VASP (28 atoms): 1,016 s on 32 vCPUs (Intel Xeon)."]}